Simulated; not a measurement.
{"formula": "FrSb(AsO4)2", "space_group": "P-3", "property": "orbital make-up of the electronic states", "method": {"name": "r²SCAN, with Löwdin's projections of the states", "program": "our DFT code", "known_error": "In our tests on 61 crystals, our DFT code and VASP agreed within 0.05 eV on a centre and 1 point on a share nine times in ten, but another choice of orbitals often changes a share by 10 to 60% of itself, and typically moves a centre by 0.1 eV, or by 0.3 for an early metal's d and 0.7 for a metal's p."}, "notes": ["Our DFT code projects the states on free atoms' orbitals, made orthogonal by Löwdin's method, and our own script averages over energy, so counts and shares are approximate.", "A shell's centre is the mean energy of the middle 80% of its filled states, over all its element's atoms, and its marks are the means around their 10% and 90% points. Its count includes its share of the bonds, so a formally empty shell has one too.", "What a shell has below the lowest energy that is counted, as in the 2s bands of N, O and F, is left out, so its count can be short.", "Energies are from the valence-band top, and states are counted down to −12 eV, or −17 for Sb 5s and As 4s. A shell may have gaps between its marks, so its centre is a mean and needn't be a level. Weight in a distant band can pull a mark far out, and the centre too.", "The shares of the highest filled and the lowest empty state are means over any states that are degenerate with them. Those within 0.3 eV can differ, since a flatter band nearby can outweigh that state.", "The rest of the states lies in shells that aren't named, such as most elements' outer s, or in no orbital, as between the atoms. Most metals' empty p shells aren't projected on, so their neighbours' counts and shares take in part of that weight.", "These states are calculated without spin–orbit coupling, which would split Sb 5p.", "The remaining notes are on the crystal's structure and ground state.", "Nearly all the compounds of Fr from which the hull is built are copies of like elements' compounds, so a missing competing phase is likelier than usual.", "The gap in r²SCAN is typically 20 to 30% too narrow, by our tests."], "structure": {"cell": {"a": 5.004, "c": 9.667}, "sites": [["Fr", "1a", 0, 0, 0], ["Sb", "1b", 0, 0, 0.5], ["As", "2d", "1/3", "2/3", 0.3151], ["O", "2d", "1/3", "2/3", 0.1467], ["O", "6g", 0.0317, 0.3323, 0.3793]], "relaxed_in": "r²SCAN", "starting_structure": "a guess, made by putting other elements into another crystal's structure, with its cell estimated from like compounds, by learned potentials and a fit to DFT's volumes"}, "values": {"filled_shells": {"Sb 5s": {"electrons_per_atom": 0.7, "centre_eV": -9.13, "lower_mark_eV": -10.7, "upper_mark_eV": -4.3}, "Sb 5p": {"electrons_per_atom": 1.1, "centre_eV": -5.8, "lower_mark_eV": -8.7, "upper_mark_eV": -2.6}, "As 4s": {"electrons_per_atom": 0.5, "centre_eV": -8.49, "lower_mark_eV": -10.4, "upper_mark_eV": -4.6}, "As 4p": {"electrons_per_atom": 1.2, "centre_eV": -4.54, "lower_mark_eV": -7.4, "upper_mark_eV": -1.6}, "O 2p": {"electrons_per_atom": 5.0, "centre_eV": -2.28, "lower_mark_eV": -6.6, "upper_mark_eV": -0.2}}, "shares_within_0.3_eV_of_the_valence_band_top_percent": {"O 2p": 93, "As 4p": 2, "the rest": 5}, "shares_within_0.3_eV_of_the_conduction_band_bottom_percent": {"O 2p": 34, "Sb 5s": 26, "As 4s": 16, "As 4p": 1, "the rest": 23}, "shares_of_the_highest_filled_state_percent": {"O 2p": 92, "As 4p": 2, "the rest": 7}, "shares_of_the_lowest_empty_state_percent": {"O 2p": 31, "Sb 5s": 24, "As 4s": 14, "As 4p": 1, "the rest": 30}}, "ground_state": {"method": "r²SCAN", "program": "our DFT code", "energy_above_hull_meV_per_atom": 0, "magnetic_order": "none"}, "run_times": {"this_property": ["Our DFT code, r²SCAN single point with density of states (12 atoms, 108 k-points, 1,014-point k-mesh for the density of states): 17 s on 16 vCPUs (Intel Xeon)."]}}